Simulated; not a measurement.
{"property": "segregation of a dopant, solute or vacancy to a planar fault", "host": "AlN", "host_structure": "wurtzite", "fault": "I2 stacking fault on (0 0 0 1)", "guest": "interstitial Li, at a charge of +1", "series": ["Interstitials at the I2 stacking fault on (0 0 0 1) in wurtzite AlN"], "definition": "A segregation energy is that of the cell with the guest at a site, less that with it at the reference, 11.1 Å from the fault's middle. A negative one means that the fault binds the guest. The cell has a uniform background of opposite charge, and no free carriers. The record is for this charge alone, which needn't be the stable one. The fault is polar: in r²SCAN an electron's potential energy steps by −0.576 eV across it, as the height rises towards the cation face. So a positive guest lies 0.576 eV higher anywhere above the fault, until free carriers screen the step. Its energies are shifted to count from the crystal on the other side, with the repeated cell's own field taken out. Every method takes r²SCAN's step, so they agree more than they otherwise would.", "method": "r²SCAN, with plane waves and PAW, in a fixed periodic cell of 240 sites, in which the faults lie 25 Å apart and the guest 10.8 Å from its images. The learned potential PET-MAD, which knows no charge, relaxed 33 starts, in the empty spheres and bonds near the fault and far from it. r²SCAN relaxed every atom from 19 starts, among them the potential's lowest forms, shaken and without symmetry. The plane waves faded out smoothly about a cutoff of 510 eV, with Gaussian smearing of 0.01 eV, and energies are taken to zero width. The k-mesh was 2×2×1, shifted off Γ. The DFT code's search for lower electronic states ran on each final structure, and included magnetic ones. HSE06 and PBEsol repeated the main sites as single points on r²SCAN's structures, at 480 and 480 eV. The structures were scaled by 1.002 for PBEsol, which brings the pure host to that functional's own volume. There is no spin–orbit coupling, and no vibration or temperature. Neighbours are listed out to 2.30 Å, or to 1.22 times the nearest one's distance if that is more.", "known_errors": "No segregation energy has been checked against a measurement. Wider or longer cells moved ten guests' energies by 0.003 eV (3%) on average, and at most by 0.019. A search with about three times the starts, and harder shakes, changed one of 32 cases drawn at random by over 0.01 eV: an interstitial H, by 0.08. None of those guests had a lone pair.", "segregation_energy_on_the_lowest_site_found_in_the_fault's_own_layers_eV": {"r2SCAN": -0.235, "HSE06": -0.232, "PBEsol": -0.189}, "agreement": "The methods agree on the sign. They span 0.046, or 21% of their mean size.", "sites": [{"height_ang": 0.89, "segregation_energy_eV": {"r2SCAN": 1.566}, "r2SCAN": {"neighbours_ang": "3 Al at 2.074, 1 Al at 2.088, 3 N at 2.113, 3 N at 2.169", "bader_charge_e": 0.83, "gap_on_a_mesh_that_misses_the_band_edges_eV": 4.46}}, {"height_ang": -0.96, "segregation_energy_eV": {"r2SCAN": -0.235, "HSE06": -0.232, "PBEsol": -0.189}, "r2SCAN": {"neighbours_ang": "1 N at 1.842, 3 N at 1.865, 3 Al at 2.292", "bader_charge_e": 0.82, "gap_on_a_mesh_that_misses_the_band_edges_eV": 4.51}}, {"height_ang": 1.56, "segregation_energy_eV": {"r2SCAN": 0.042}, "r2SCAN": {"neighbours_ang": "1 N at 1.848, 3 N at 1.866, 3 Al at 2.294, 3 Al at 2.303", "bader_charge_e": 0.82, "gap_on_a_mesh_that_misses_the_band_edges_eV": 4.43}}, {"height_ang": -1.6, "segregation_energy_eV": {"r2SCAN": 1.298}, "r2SCAN": {"neighbours_ang": "4 Al at 2.079, 3 N at 2.118, 3 N at 2.158", "bader_charge_e": 0.83, "gap_on_a_mesh_that_misses_the_band_edges_eV": 4.57}}, {"height_ang": -3.62, "segregation_energy_eV": {"r2SCAN": 0.015}, "r2SCAN": {"neighbours_ang": "3 N at 1.919, 3 Al at 2.238", "bader_charge_e": 0.84, "gap_on_a_mesh_that_misses_the_band_edges_eV": 4.7}}, {"height_ang": 3.91, "segregation_energy_eV": {"r2SCAN": 0.586}, "r2SCAN": {"neighbours_ang": "3 N at 1.918, 3 Al at 2.235", "bader_charge_e": 0.84, "gap_on_a_mesh_that_misses_the_band_edges_eV": 4.53}}, {"height_ang": -11.09, "role": "the reference", "stands_at_eV": 0.0, "r2SCAN": {"neighbours_ang": "3 N at 1.918, 3 Al at 2.238", "bader_charge_e": 0.84, "gap_on_a_mesh_that_misses_the_band_edges_eV": 4.91}}, {"height_ang": 11.38, "segregation_energy_eV": {"r2SCAN": 0.576}, "r2SCAN": {"neighbours_ang": "3 N at 1.918, 3 Al at 2.238", "bader_charge_e": 0.84, "gap_on_a_mesh_that_misses_the_band_edges_eV": 4.85}}], "clean_fault_r2SCAN": {"energy_mJ_per_m2": 210, "expansion_along_the_normal_ang": 0.069, "volume_for_each_site_ang3": 10.44}, "perfect_crystal_r2SCAN": {"space_group": "P6_3mc (186)", "unstrained_cell_to_which_the_indices_refer": {"a_ang": 3.107, "b_ang": 3.107, "c_ang": 4.979, "alpha": 90.0, "beta": 90.0, "gamma": 120.0}, "bulk_modulus_at_fixed_shape_and_sites_GPa": 211, "unstrained_gap_eV": 4.91}, "structures_r2SCAN": {"about": "The atoms are those nearest the guest, in Å from it, with z along the fault's normal.", "cell_ang": [[9.321, -5.382, 0.0], [0.0, 10.763, 0.0], [-1.554, -0.897, 24.964]], "at_a_height_of_-0.96_ang": ["Li 0.000 0.000 0.000", "N 0.000 0.000 -1.842", "N 0.000 -1.758 0.622", "N 1.522 0.879 0.622", "N -1.522 0.879 0.622", "Al 1.629 -0.941 1.310", "Al -1.629 -0.941 1.310", "Al 0.000 1.881 1.310", "Al -1.622 0.936 -1.348", "Al 0.000 -1.873 -1.348", "Al 1.622 0.936 -1.348"], "at_the_reference": ["Li 0.000 0.000 0.000", "N -1.524 -0.880 0.763", "N 0.000 1.760 0.763", "N 1.524 -0.880 0.763", "Al -1.642 -0.948 -1.190", "Al 0.000 1.896 -1.190", "Al 1.642 -0.948 -1.190", "Al 1.613 0.931 1.443", "Al 0.000 -1.862 1.444", "Al -1.613 0.931 1.443", "N 1.534 0.886 -1.683", "N 0.000 -1.771 -1.683", "N -1.534 0.886 -1.683"]}, "run_times": ["r²SCAN relaxation of the perfect crystal, in the DFT code (4 atoms): 10 s on 8 vCPUs (AMD EPYC).", "r²SCAN relaxation of a fault, with single points of it and of the perfect crystal, in the DFT code, 2 runs (20 to 40 atoms): 39 to 118 s each on 16 vCPUs (AMD EPYC).", "a search of a guest's sites and forms on the learned potential PET-MAD (240 atoms): 290 s on 16 vCPUs (AMD EPYC).", "r²SCAN runs of the wide cell without a guest, in the DFT code, 2 runs (240 atoms): 19 to 79 s each on 16 vCPUs (AMD EPYC, Intel Xeon).", "r²SCAN relaxation and single point of a guest at one site, in the DFT code, 19 runs (241 atoms): 175 to 486 s each on 16 vCPUs (AMD EPYC, Intel Xeon).", "HSE06 single points on r²SCAN's structures, in the DFT code (241 atoms): 1,016 s on 32 vCPUs (AMD EPYC 9755).", "PBEsol search for the perfect crystal's volume, in the DFT code (4 atoms): 4 s on 8 vCPUs (AMD EPYC).", "PBEsol single points on r²SCAN's structures, in the DFT code, 2 runs (241 atoms): 105 to 209 s each on 16 vCPUs (Intel Xeon)."]}